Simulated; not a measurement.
{"material": "P4/nmm NdOCl(001) on Fm-3m MgO(100)", "family": "junctions of semiconductors and insulators", "design": {"substrate": "MgO", "film": "NdOCl", "fit": 1}, "method": "One abrupt interface between two stoichiometric slabs in vacuum, at 0 K, with the film strained to the substrate. Indices are on the axes of each space group's standard setting. Each crystal was relaxed beforehand in r²SCAN+rVV10 in VASP. The learned potential PET-MAD ranked its faces and endings, and with D3 chose the arrangement, and but for magnetic metals and some other magnets set the film's thinning and inner displacements and each slab's far face, which DFT holds as they are. r²SCAN+rVV10 in our DFT code (PAW, 480 eV, dipole correction) relaxed up to 6 Å on each side of the interface, and the same atoms of each slab alone, for up to three pairs of endings. The values are those of the pair with the highest work of separation less the cost of its two cuts, which is the potential's less what the bare slabs gain in DFT. Band edges are those of the unstrained bulk crystals in HSE06, plus any spin–orbit shift from r²SCAN in VASP, lined up by the atoms' potentials in each slab's middle, and followed to the interface along any field there.", "check_against_measurements": {"summary": "The valence offsets were compared with published measurements on 103 pairs, whatever face was measured, and the conduction offsets on 40, many of them derived from measured gaps. They were 0.91 and 0.93 eV off (root mean square). Half of the valence offsets were within 0.38 eV, but 19 missed by over 1 eV, and the worst by 3.9 eV. Sorted afterwards, those with a face that is said to be made neutral by a partly filled plane, or with a warning of a field, did no better than predicting no change, and those with a gap of over 6 eV were about 1.2 eV off. The work and the dipole are unchecked. About a fifth of the library was added after this comparison: most of its magnets, ordered alloys and semimetals, every crystal of over 24 atoms, and those with Pr, Nd or a noble gas.", "properties": {"valence offset": {"bar": "missed, with a mean error in a change of 0.92 eV, against a bar of 0.35 and 1.76 for predicting no change", "least_change_taken_as_resolved": "0.95 eV"}, "conduction offset": {"bar": "missed, with a mean error in a change of 0.70 eV, against a bar of 0.35 and 1.42 for predicting no change", "least_change_taken_as_resolved": "0.95 eV"}}}, "known_limit": "Our DFT code often warns that a k-mesh, which is shifted off Γ, lacks the crystal's symmetry. For 107 bulk crystals with that warning, the HSE06 gaps were within 0.1 eV of VASP's. Its effect on the slabs is untested.", "warnings": ["The 4f electrons of Nd are held in the core, as for a trivalent atom, by pslibrary's PAW files with an added f projector that was set by agreement with VASP.", "In real NdOCl, 4f levels can lie inside this gap, which may then be narrower by half an eV or more, and neither code has them.", "Nothing tests how far the two crystals would react in time, or whether this interface could be grown. Other faces, endings or oxygen contents can give very different values."], "substrate": {"formula": "MgO", "space_group": "Fm-3m", "lattice_lengths_A": [4.185, 4.185, 4.185], "face": "(100)", "cells_in_the_ending": 1, "outer_planes_before_relaxing": "MgO, MgO at 2.1 Å", "on_the_relaxed_bare_face": "each element's outermost atom lies at a depth of 0.0 Å for O and 0.0 Å for Mg", "hse06_gap_eV": 6.69, "r2scan_rvv10_gap_without_spin_orbit_coupling_eV": 5.78, "spin_orbit_coupling_included": false, "bare_ionisation_energy_eV": 6.32, "bare_electron_affinity_eV": -0.37}, "film": {"formula": "NdOCl", "space_group": "P4/nmm", "lattice_lengths_A": [4.031, 4.031, 6.765], "face": "(001)", "cells_in_the_ending": 1, "outer_planes_before_relaxing": "Cl, Nd at 1.3 Å, O₂ at 2.5 Å", "on_the_relaxed_bare_face": "each element's outermost atom lies at a depth of 0.0 Å for Cl, 1.4 Å for Nd and 2.5 Å for O", "note": "The lattice lengths are the unstrained crystal's, and the bare levels the strained film's.", "hse06_gap_eV": 5.94, "r2scan_rvv10_gap_without_spin_orbit_coupling_eV": 5.06, "spin_orbit_coupling_included": true, "bare_ionisation_energy_eV": 8.05, "bare_electron_affinity_eV": 2.11}, "fit": "1 cell of NdOCl(001) on 2 of MgO(100), with [010] along [001], in 17.5 Å² and 54 atoms; the film is strained by +3.8% and +3.8% in the plane and −4.4% along its normal", "values": {"valence_offset_eV": -1.94, "conduction_offset_eV": -2.7, "work_of_separation_J_per_m2": 0.33, "shortest_distance_across_A": 2.88, "interface_dipole_eV": -0.21, "alignment": "staggered (type II), with the lower conduction edge in NdOCl and the higher valence edge in MgO"}, "standard_errors": {}, "definitions": {"valence_offset_eV": "The film's valence edge less the substrate's.", "conduction_offset_eV": "The film's conduction edge less the substrate's.", "work_of_separation_J_per_m2": "The energy to part the interface into two relaxed slabs, with the film still strained.", "shortest_distance_across_A": "The shortest distance between an atom of the substrate and one of the film.", "interface_dipole_eV": "How far joining raises the film's levels against the substrate's, from where a common vacuum level puts them."}, "search": ["the learned potential PET-MAD, with D3's dispersion, relaxed 32 placings, and has a work of separation of 0.56 J/m² for this one", "MgO ends, before relaxing and in one cell of its face, in MgO, MgO at 2.1 Å", "NdOCl ends, before relaxing and in one cell of its face, in Cl, Nd at 1.3 Å, O₂ at 2.5 Å", "the potential has no spin, and was given La in place of Nd"], "other_endings": [], "bonding": "shortest distance across 2.88 Å (Cl–Mg, the film's atom first); contacts within 1.17 times their covalent radii and 0.7 Å of both atoms' shortest: none", "structure": {"cell_A": [[2.959, 2.959, 0.0], [-2.959, 2.959, 0.0], [0.0, 0.0, 51.2]], "symbols": "Mg O Mg O Mg O Mg O Mg O Mg O Mg O Mg O Mg O Mg O Mg O Mg O Mg O Mg O Mg O Mg O Mg O Mg O Cl Nd O O Nd Cl Cl Nd O O Nd Cl Cl Nd O O Nd Cl", "substrate_atoms": 36, "positions_from_the_learned_potential_A": [[2.96, 2.96, 6.63], [1.48, 1.48, 6.61], [1.48, 1.48, 8.72], [2.96, 2.96, 8.74], [2.96, 2.96, 10.81], [1.48, 1.48, 10.83], [1.48, 1.48, 12.91], [0.0, 2.96, 12.91], [0.0, 0.0, 15.0], [1.48, 1.48, 15.0], [1.48, 1.48, 17.1], [-0.0, 2.96, 17.1], [-2.96, 2.96, 19.2], [1.48, 1.48, 19.17], [-1.48, 4.44, 21.3], [-2.96, 2.96, 21.26], [-2.96, 2.96, 23.34], [-1.48, 4.44, 23.37], [-0.0, 2.96, 6.63], [1.48, 4.44, 6.61], [1.48, 4.44, 8.72], [-0.0, 2.96, 8.74], [-0.0, 2.96, 10.81], [1.48, 4.44, 10.83], [-1.48, 1.48, 12.91], [-2.96, 2.96, 12.91], [-0.0, 2.96, 15.0], [-1.48, 1.48, 15.0], [1.48, 4.44, 17.1], [2.96, 2.96, 17.1], [0.0, 2.96, 19.21], [-1.48, 1.48, 19.17], [-1.48, 1.48, 21.3], [0.0, 2.96, 21.27], [0.0, 2.96, 23.47], [-1.48, 1.48, 23.37], [-0.04, 5.86, 44.59], [-0.03, 2.91, 43.2], [1.45, 4.39, 42.03], [-1.51, 4.39, 42.03], [-0.04, 5.87, 40.87], [-0.03, 2.91, 39.5], [-0.03, 5.87, 37.82], [-0.03, 2.91, 36.52], [1.45, 4.39, 35.43], [-1.52, 4.39, 35.43], [-0.03, 5.87, 34.33], [-0.03, 2.91, 33.04], [-0.03, 5.87, 31.35], [-0.03, 2.91, 30.05], [1.45, 4.4, 28.85], [-1.51, 4.39, 28.85], [-0.03, 5.88, 27.72], [-0.01, 2.92, 26.25]], "relaxed_positions_A": [[2.96, 2.96, 6.63], [1.48, 1.48, 6.61], [1.48, 1.48, 8.72], [2.96, 2.96, 8.74], [2.96, 2.96, 10.81], [1.48, 1.48, 10.83], [1.48, 1.48, 12.91], [0.0, 2.96, 12.91], [0.0, 0.0, 15.0], [1.48, 1.48, 15.0], [1.48, 1.48, 17.1], [0.0, 2.96, 17.1], [-2.96, 2.96, 19.2], [1.48, 1.48, 19.2], [-1.48, 4.44, 21.31], [-2.96, 2.96, 21.29], [-2.96, 2.96, 23.35], [-1.48, 4.44, 23.43], [-0.0, 2.96, 6.63], [1.48, 4.44, 6.61], [1.48, 4.44, 8.72], [-0.0, 2.96, 8.74], [-0.0, 2.96, 10.81], [1.48, 4.44, 10.83], [-1.48, 1.48, 12.91], [-2.96, 2.96, 12.91], [0.0, 2.96, 15.0], [-1.48, 1.48, 15.0], [1.48, 4.44, 17.1], [2.96, 2.96, 17.1], [-0.0, 2.96, 19.2], [-1.48, 1.48, 19.2], [-1.48, 1.48, 21.31], [-0.0, 2.96, 21.31], [-0.0, 2.96, 23.44], [-1.48, 1.48, 23.43], [-0.03, 5.87, 44.42], [-0.03, 2.92, 43.03], [1.45, 4.4, 41.86], [-1.51, 4.4, 41.86], [-0.03, 5.88, 40.7], [-0.03, 2.92, 39.34], [-0.03, 5.88, 37.65], [-0.03, 2.93, 36.36], [1.45, 4.4, 35.26], [-1.51, 4.4, 35.26], [-0.03, 5.88, 34.16], [-0.03, 2.92, 32.87], [-0.03, 5.88, 31.19], [-0.03, 2.92, 29.88], [1.46, 4.4, 28.78], [-1.5, 4.4, 28.78], [-0.03, 5.88, 27.67], [-0.02, 2.93, 26.32]], "largest_force_eV_per_A": 0.012}, "notes_on_the_results": {"warnings": ["In the slab of NdOCl, the elements' potentials have shifted from the bulk's by amounts that differ by 0.26 eV, and their mean places its edges."]}, "run_times": ["structure search with the learned potential PET-MAD and D3 (54 atoms): 82 s on 16 vCPUs (Intel Xeon).", "r²SCAN+rVV10 potentials and edges of a bulk crystal in our DFT code, 2 runs (2 to 6 atoms): 5 to 6 s each on 16 vCPUs (AMD EPYC, Intel Xeon).", "HSE06 band edges of a bulk crystal in our DFT code (2 atoms): 4 s on 16 vCPUs (AMD EPYC).", "HSE06 band edges of a bulk crystal in our DFT code (6 atoms): 30 s on 16 vCPUs (Intel Xeon).", "r²SCAN+rVV10 relaxation of a slab in our DFT code, 3 runs (18 to 54 atoms): 27 to 145 s each on 16 vCPUs (AMD EPYC, Intel Xeon).", "r²SCAN+rVV10 single point of a slab in our DFT code, 3 runs (18 to 54 atoms): 11 to 92 s each on 16 vCPUs (AMD EPYC, Intel Xeon)."]}